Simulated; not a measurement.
{"series": "Core-level shifts of the host's atoms around an interstitial guest next to an interstitial H in SiGe, ordered as zinc blende (the real alloy is random)", "what_changes": "the guest and the charge, and with them at times the shape or the kind of site", "about": "These values are gathered from the members' own records, and the series may have further members that aren't given here. A pair of members is compared in the methods that have both. The methods disagree on it if two put it in opposite orders, each by more than any stated margin, and it's otherwise too close to tell if one is within that margin. Signs are counted likewise. A percentage is null where the mean size is within the margin. Agreement between methods doesn't show that they're right.", "quantities": [{"quantity": "the Si 2p shift of the defect's own Si, or else of the one whose bonds it changes most, or if our count of bonds finds none, of the one within 5.5 Å that has the largest initial-state shift, against its own site in the perfect crystal (or, if it's on none, the mean of the sites), in eV", "methods_and_checks": ["Each is a ΔSCF shift in VASP, with a whole core hole, on r²SCAN's structure in a cell of 216 sites, and is positive for a higher binding energy. A small v is a vacancy. This method missed its lab check: r²SCAN's shifts of hosts' atoms were a mean 56% off those measured for the same bonds at surfaces, at interfaces and in films, mostly too large at charged defects and too small at neutral ones, and its shifts of guests were 89% off. That of Si–H in silicon had the wrong sign, and no metal's line was checked. In our tests on a few gas molecules, the frozen core of this PAW file for Si made Si 2p shifts about 10% larger than all-electron ΔSCF's in PySCF with bonds to F or Cl, and about 20% with bonds to O. With one k-point, atoms that should be alike beside a deep defect in silicon can differ in their places and shifts, and the most shifted of them is the one given. This host's narrow gap probably gives it the same error."], "members": [{"member": "F_i–H_i(0)", "note": "The Si is on or near a site of its own, 1.7 Å from the nearest part of the defect, and has 1 F at 1.71 Å, 1 H at 1.75 Å and 3 Ge at 2.39 to 2.40 Å.", "r²SCAN": 0.72, "HSE06": 0.73, "PBEsol": 0.63}, {"member": "H_i–H_i(0)", "note": "The Si is on or near a site of its own, 2.2 Å from the nearest part of the defect, and has 4 Ge at 2.39 to 2.43 Å. It was chosen for its initial-state shift.", "r²SCAN": 0.03, "HSE06": 0.04, "PBEsol": 0.03}, {"member": "H_i–O_i(+1)", "note": "The Si is on or near a site of its own, 1.7 Å from the nearest part of the defect, and has 1 O at 1.73 Å and 3 Ge at 2.37 to 2.39 Å.", "r²SCAN": 1.12, "HSE06": 1.13, "PBEsol": 1.0}, {"member": "H_i–O_i(-1)", "note": "The Si is on or near a site of its own, 1.6 Å from the nearest part of the defect, and has 1 H at 1.59 Å, 1 O at 1.64 Å and 3 Ge at 2.36 to 2.58 Å.", "r²SCAN": -0.18, "HSE06": -0.2, "PBEsol": -0.22}], "agreement": {"margin": 0.1, "all methods": {"on_each_member's_sign": {"agree": 3, "disagree": 0, "too_close_to_tell": 1}, "on_each_pair's_order": {"agree": 6, "disagree": 0}}, "HSE06 against r²SCAN": {"on_each_member's_sign": {"agree": 3, "disagree": 0, "too_close_to_tell": 1}, "on_each_pair's_order": {"agree": 6, "disagree": 0}, "mean_difference": 0.0025, "mean_absolute_difference_as_percent_of_the_mean_size": 2.4, "mean_absolute_difference_in_changes_between_members_as_percent_of_their_mean_size": 2.0}, "PBEsol against r²SCAN": {"on_each_member's_sign": {"agree": 3, "disagree": 0, "too_close_to_tell": 1}, "on_each_pair's_order": {"agree": 6, "disagree": 0}, "mean_difference": -0.0625, "mean_absolute_difference_as_percent_of_the_mean_size": 12.2, "mean_absolute_difference_in_changes_between_members_as_percent_of_their_mean_size": 8.9}}}, {"quantity": "the Ge 2p shift of the defect's own Ge, or else of the one whose bonds it changes most, or if our count of bonds finds none, of the one within 5.5 Å that has the largest initial-state shift, against its own site in the perfect crystal (or, if it's on none, the mean of the sites), in eV", "methods_and_checks": ["Each is a ΔSCF shift in VASP, with a whole core hole, on r²SCAN's structure in a cell of 216 sites, and is positive for a higher binding energy. A small v is a vacancy. This method missed its lab check: r²SCAN's shifts of hosts' atoms were a mean 56% off those measured for the same bonds at surfaces, at interfaces and in films, mostly too large at charged defects and too small at neutral ones, and its shifts of guests were 89% off. That of Si–H in silicon had the wrong sign, and no metal's line was checked. With one k-point, atoms that should be alike beside a deep defect in silicon can differ in their places and shifts, and the most shifted of them is the one given. This host's narrow gap probably gives it the same error."], "members": [{"member": "F_i–H_i(0)", "note": "The Ge is on or near a site of its own, 1.6 Å from the nearest part of the defect, and has 1 H at 1.59 Å and 3 Si at 2.38 Å.", "r²SCAN": 0.36, "HSE06": 0.37, "PBEsol": 0.3}, {"member": "H_i–H_i(0)", "note": "The Ge is on or near a site of its own, 4.8 Å from the nearest part of the defect, and has 4 Si at 2.39 to 2.40 Å. It was chosen for its initial-state shift.", "r²SCAN": -0.03, "HSE06": -0.03, "PBEsol": -0.03}, {"member": "H_i–O_i(+1)", "note": "The Ge is on or near a site of its own, 1.9 Å from the nearest part of the defect, and has 1 O at 1.94 Å and 3 Si at 2.36 to 2.39 Å.", "r²SCAN": 1.04, "HSE06": 1.1, "PBEsol": 0.9}, {"member": "H_i–O_i(-1)", "note": "The Ge is on or near a site of its own, 1.8 Å from the nearest part of the defect, and has 1 O at 1.83 Å and 3 Si at 2.36 to 2.37 Å.", "r²SCAN": -0.1, "HSE06": -0.09, "PBEsol": -0.11}], "agreement": {"margin": 0.1, "all methods": {"on_each_member's_sign": {"agree": 2, "disagree": 0, "too_close_to_tell": 2}, "on_each_pair's_order": {"agree": 5, "disagree": 0, "too_close_to_tell": 1}}, "HSE06 against r²SCAN": {"on_each_member's_sign": {"agree": 2, "disagree": 0, "too_close_to_tell": 2}, "on_each_pair's_order": {"agree": 5, "disagree": 0, "too_close_to_tell": 1}, "mean_difference": 0.02, "mean_absolute_difference_as_percent_of_the_mean_size": 5.2, "mean_absolute_difference_in_changes_between_members_as_percent_of_their_mean_size": 4.7}, "PBEsol against r²SCAN": {"on_each_member's_sign": {"agree": 2, "disagree": 0, "too_close_to_tell": 2}, "on_each_pair's_order": {"agree": 5, "disagree": 0, "too_close_to_tell": 1}, "mean_difference": -0.0525, "mean_absolute_difference_as_percent_of_the_mean_size": 13.7, "mean_absolute_difference_in_changes_between_members_as_percent_of_their_mean_size": 12.3}}}]}